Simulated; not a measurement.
{"material": "amorphous Ta₄₀Si₃₉Y₁₂Ti₉ oxide", "family": "silicate, aluminate and oxynitride glasses", "design": {"Al": 0, "Mg": 0, "Sr": 0, "La": 0, "Y": 12, "Sc": 0, "Ta": 40, "Ti": 9, "nitrogen": 0}, "nominal_atomic_percent": {"Ta": 12.74, "Si": 12.42, "Y": 3.82, "Ti": 2.87, "O": 68.15}, "method": "One small cell of this glass, which a learned potential quenched from the melt. r²SCAN in the DFT code relaxed the atoms without spin, in a cell whose volume the potential had set, and HSE06 was run on the result. A gap lies between a cell's highest filled and lowest empty levels at Γ, so tail and defect states count. The formation energy is from the elements' crystals and O₂ and N₂ molecules, with no correction. The quench is many orders of magnitude faster than any real melt's, and the glass has no hydrogen or pores, so a deposited film may be denser or lighter. This composition may crystallise or unmix when it is really melted.", "check_against_measurements": "None of these values has been checked against measurements.", "atoms_in_the_cell": {"O": 56, "Si": 10, "Ta": 11, "Ti": 2, "Y": 3}, "shows_crystalline_order": false, "formation_energy_ev_per_atom": -3.05, "r2scan_gap_ev": 3.554, "hse06_gap_ev": 4.799, "relaxation": {"converged": true, "steps": 11, "energy_change_ev": -0.395, "largest_force_left_ev_per_angstrom": 0.054}, "structure_from_the_learned_potential": {"cubic_cell_side_angstrom": 10.699, "positions_angstrom": {"O": [[1.869, 2.798, 0.009], [9.167, 9.39, 9.592], [4.005, 3.25, 9.128], [3.468, 8.523, 4.078], [5.868, 4.683, 0.807], [6.262, 1.768, 5.254], [0.126, 10.429, 7.1], [10.543, 8.689, 5.094], [0.359, 7.817, 8.759], [4.61, 0.673, 3.681], [5.59, 7.586, 5.715], [3.137, 5.057, 4.42], [0.21, 2.102, 1.955], [4.917, 3.348, 3.462], [0.792, 4.635, 1.489], [2.095, 0.289, 4.582], [2.597, 5.932, 10.343], [6.676, 8.719, 2.938], [10.623, 4.298, 8.881], [3.751, 2.287, 5.617], [6.803, 1.517, 8.196], [0.601, 5.893, 6.149], [5.722, 3.824, 7.13], [1.906, 2.02, 8.217], [8.805, 6.235, 8.852], [2.206, 8.193, 1.118], [8.468, 3.622, 7.92], [0.97, 6.862, 3.256], [6.971, 6.076, 3.703], [2.557, 3.06, 2.594], [5.135, 5.557, 9.082], [9.298, 1.217, 9.706], [2.8, 10.474, 7.163], [8.817, 1.342, 6.333], [4.14, 9.887, 1.498], [7.801, 3.906, 2.42], [9.519, 5.37, 3.766], [0.712, 2.284, 5.963], [10.554, 6.973, 0.54], [1.634, 10.592, 2.034], [3.523, 5.398, 1.926], [8.595, 7.038, 5.514], [3.315, 5.163, 7.326], [10.135, 0.334, 3.774], [9.864, 10.515, 1.21], [8.397, 4.34, 10.54], [6.95, 2.32, 0.406], [7.819, 3.909, 5.153], [2.931, 8.926, 9.32], [2.222, 7.8, 6.949], [0.902, 10.408, 9.926], [5.093, 7.532, 0.498], [6.654, 10.291, 10.692], [3.426, 0.827, 10.165], [7.93, 9.542, 5.241], [7.863, 7.771, 0.44]], "Si": [[3.562, 4.243, 3.139], [1.359, 3.147, 1.503], [7.261, 3.841, 0.901], [0.122, 0.54, 2.322], [9.033, 4.648, 9.079], [4.902, 2.06, 4.466], [2.832, 2.198, 9.549], [4.539, 4.407, 8.068], [10.016, 10.554, 10.284], [7.996, 4.792, 3.781]], "Ta": [[1.542, 9.184, 7.944], [4.472, 5.813, 0.149], [2.673, 9.852, 0.208], [10.414, 6.739, 4.814], [6.454, 8.746, 1.071], [9.583, 10.371, 5.472], [1.419, 6.467, 1.457], [7.23, 2.737, 6.576], [3.25, 10.125, 3.284], [2.256, 1.318, 6.182], [7.051, 7.781, 4.685]], "Ti": [[9.418, 7.582, 9.936], [7.324, 1.103, 9.837]], "Y": [[3.543, 6.787, 5.532], [10.343, 2.203, 7.838], [1.396, 5.871, 8.215]]}}, "structure_relaxed_by_dft": {"cubic_cell_side_angstrom": 10.699, "positions_angstrom": {"O": [[1.886, 2.859, 0.021], [9.116, 9.388, 9.579], [3.983, 3.279, 9.146], [3.501, 8.494, 4.059], [5.981, 4.792, 0.778], [6.195, 1.731, 5.335], [0.105, 10.362, 7.139], [10.576, 8.691, 5.093], [0.34, 7.784, 8.801], [4.58, 0.633, 3.709], [5.714, 7.55, 5.71], [3.219, 5.142, 4.373], [0.19, 2.114, 1.901], [4.905, 3.299, 3.491], [0.797, 4.671, 1.484], [2.109, 0.181, 4.66], [2.556, 5.993, 10.373], [6.705, 8.722, 2.914], [10.617, 4.377, 8.854], [3.67, 2.281, 5.591], [6.807, 1.504, 8.265], [0.614, 5.9, 6.133], [5.745, 3.789, 7.165], [1.883, 2.093, 8.193], [8.723, 6.279, 8.78], [2.076, 8.24, 1.089], [8.445, 3.655, 7.932], [0.938, 6.882, 3.2], [7.057, 6.082, 3.692], [2.499, 3.069, 2.663], [5.096, 5.558, 9.099], [9.306, 1.198, 9.684], [2.754, 10.488, 7.274], [8.761, 1.378, 6.368], [4.12, 9.856, 1.503], [7.846, 3.895, 2.405], [9.572, 5.286, 3.827], [0.623, 2.131, 5.938], [10.389, 6.958, 0.552], [1.656, 10.64, 2.051], [3.63, 5.252, 1.861], [8.664, 7.057, 5.466], [3.372, 5.156, 7.283], [10.151, 0.349, 3.741], [9.881, 10.501, 1.191], [8.478, 4.401, 10.541], [6.983, 2.385, 0.374], [7.764, 3.876, 5.124], [2.95, 8.914, 9.363], [2.243, 7.787, 7.005], [0.884, 10.356, 9.897], [5.019, 7.544, 0.509], [6.636, 10.295, 0.05], [3.347, 0.848, 10.15], [8.048, 9.55, 5.244], [7.795, 7.777, 0.417]], "Si": [[3.575, 4.219, 3.145], [1.35, 3.177, 1.517], [7.323, 3.894, 0.876], [0.12, 0.556, 2.292], [9.026, 4.704, 9.046], [4.866, 2.024, 4.497], [2.8, 2.235, 9.541], [4.565, 4.393, 8.072], [10.004, 10.534, 10.27], [8.035, 4.764, 3.771]], "Ta": [[1.544, 9.171, 7.995], [4.471, 5.807, 0.168], [2.688, 9.873, 0.219], [10.455, 6.714, 4.776], [6.409, 8.737, 1.061], [9.692, 10.346, 5.456], [1.291, 6.52, 1.371], [7.275, 2.683, 6.559], [3.226, 10.099, 3.312], [2.218, 1.279, 6.217], [7.14, 7.79, 4.637]], "Ti": [[9.368, 7.588, 9.868], [7.327, 1.103, 9.867]], "Y": [[3.643, 6.795, 5.569], [10.315, 2.251, 7.845], [1.464, 5.874, 8.229]]}}, "run_times": ["a learned potential's quench at 7 K/ps in LAMMPS, 4 melts to a run, 4 runs (398 to 399 atoms): 3,867 to 3,957 s each on 4 vCPUs (AMD EPYC).", "a learned potential's quench of 6 small cells in LAMMPS (82 atoms): 170 s on 4 vCPUs (AMD EPYC).", "r²SCAN relaxation, 6 runs (78 to 82 atoms): 47 to 307 s each on 16 vCPUs (AMD EPYC, Intel Xeon).", "r²SCAN single point, 6 runs (78 to 82 atoms): 8 to 27 s each on 16 vCPUs (AMD EPYC, Intel Xeon).", "HSE06 single point, 6 runs (78 to 82 atoms): 16 to 41 s each on 16 vCPUs (AMD EPYC, Intel Xeon)."]}